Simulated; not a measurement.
{"series": "Ordered monolayers: R–COOH → RCOO* + ½ H₂; bare Au(111); 3.43 molecules per nm²", "what_changes": "the tail", "about": "These values are gathered from the members' own records, and the series may have further members that aren't given here. A pair of members is compared in the methods that have both. The methods disagree on it if two put it in opposite orders, each by more than any stated margin, and it's otherwise too close to tell if one is within that margin. Signs are counted likewise. A percentage is null where the mean size is within the margin. Agreement between methods doesn't show that they're right.", "quantities": [{"quantity": "the energy of the equation, per molecule, in eV", "methods_and_checks": ["Plane-wave PAW DFT in VASP 6.6.1, at 0 K with no vibrations. rev-vdW-DF2 relaxed the structures, and r²SCAN+rVV10, optB88-vdW and BEEF-vdW are single points on those. These calculations missed our marks against measured monolayers, as their changes of work function are off by 69 to 87%, mostly too negative, and their energies are unchecked. A second, harder search of 55 random layers found a packing over 0.1 eV lower for 3 of them, by up to 0.3 eV (16%). It moved their changes of work function, which depend strongly on the packing, by about 0.14 eV (12%) on average, and by up to 1.6 eV."], "members": [{"member": "R = 1H,1H,2H,2H-perfluorohexyl", "rev-vdW-DF2": -0.13, "r²SCAN+rVV10": -0.32, "optB88-vdW": -0.45, "BEEF-vdW": 0.04}, {"member": "R = pentafluorophenyl", "rev-vdW-DF2": -0.14, "r²SCAN+rVV10": -0.31, "optB88-vdW": -0.35, "BEEF-vdW": 0.19}, {"member": "R = phenyl", "rev-vdW-DF2": 0.09, "r²SCAN+rVV10": -0.02, "optB88-vdW": -0.05, "BEEF-vdW": 0.37}, {"member": "R = benzyl", "rev-vdW-DF2": -0.25, "r²SCAN+rVV10": -0.36, "optB88-vdW": -0.48, "BEEF-vdW": 0.15}, {"member": "R = 1H,1H,2H,2H-perfluorodecyl", "rev-vdW-DF2": -0.4, "r²SCAN+rVV10": -0.69, "optB88-vdW": -0.96, "BEEF-vdW": -0.35}, {"member": "R = 12,12,12-trifluorododecyl", "rev-vdW-DF2": -0.69, "r²SCAN+rVV10": -0.77, "optB88-vdW": -1.18, "BEEF-vdW": -0.36}, {"member": "R = biphenyl-4-yl", "rev-vdW-DF2": -0.29, "r²SCAN+rVV10": -0.44, "optB88-vdW": -0.6, "BEEF-vdW": 0.18}], "agreement": {"margin": 0.1, "all methods": {"on_each_member's_sign": {"agree": 2, "disagree": 3, "too_close_to_tell": 2}, "on_each_pair's_order": {"agree": 14, "disagree": 2, "too_close_to_tell": 5}}, "r²SCAN+rVV10 against rev-vdW-DF2": {"on_each_member's_sign": {"agree": 6, "disagree": 0, "too_close_to_tell": 1}, "on_each_pair's_order": {"agree": 16, "disagree": 0, "too_close_to_tell": 5}, "mean_difference": -0.157, "mean_absolute_difference_as_percent_of_the_mean_size": 55.3, "mean_absolute_difference_in_changes_between_members_as_percent_of_their_mean_size": 28.1}, "optB88-vdW against rev-vdW-DF2": {"on_each_member's_sign": {"agree": 6, "disagree": 0, "too_close_to_tell": 1}, "on_each_pair's_order": {"agree": 18, "disagree": 0, "too_close_to_tell": 3}, "mean_difference": -0.323, "mean_absolute_difference_as_percent_of_the_mean_size": 113.6, "mean_absolute_difference_in_changes_between_members_as_percent_of_their_mean_size": 63.0}, "BEEF-vdW against rev-vdW-DF2": {"on_each_member's_sign": {"agree": 2, "disagree": 3, "too_close_to_tell": 2}, "on_each_pair's_order": {"agree": 14, "disagree": 2, "too_close_to_tell": 5}, "mean_difference": 0.29, "mean_absolute_difference_as_percent_of_the_mean_size": 102.0, "mean_absolute_difference_in_changes_between_members_as_percent_of_their_mean_size": 58.4}}}, {"quantity": "the change of work function, in eV", "methods_and_checks": ["Plane-wave PAW DFT in VASP 6.6.1, at 0 K with no vibrations. rev-vdW-DF2 relaxed the structures, and r²SCAN+rVV10, optB88-vdW and BEEF-vdW are single points on those. These calculations missed our marks against measured monolayers, as their changes of work function are off by 69 to 87%, mostly too negative, and their energies are unchecked. A second, harder search of 55 random layers found a packing over 0.1 eV lower for 3 of them, by up to 0.3 eV (16%). It moved their changes of work function, which depend strongly on the packing, by about 0.14 eV (12%) on average, and by up to 1.6 eV."], "members": [{"member": "R = 1H,1H,2H,2H-perfluorohexyl", "rev-vdW-DF2": 1.0, "r²SCAN+rVV10": 1.14, "optB88-vdW": 1.07, "BEEF-vdW": 1.25}, {"member": "R = pentafluorophenyl", "rev-vdW-DF2": 0.83, "r²SCAN+rVV10": 0.92, "optB88-vdW": 0.89, "BEEF-vdW": 1.09}, {"member": "R = phenyl", "rev-vdW-DF2": -1.0, "r²SCAN+rVV10": -0.89, "optB88-vdW": -0.96, "BEEF-vdW": -0.77}, {"member": "R = benzyl", "rev-vdW-DF2": -0.67, "r²SCAN+rVV10": -0.56, "optB88-vdW": -0.59, "BEEF-vdW": -0.45}, {"member": "R = 1H,1H,2H,2H-perfluorodecyl", "rev-vdW-DF2": 1.04, "r²SCAN+rVV10": 1.18, "optB88-vdW": 1.1, "BEEF-vdW": 1.3}, {"member": "R = 12,12,12-trifluorododecyl", "rev-vdW-DF2": 0.03, "r²SCAN+rVV10": 0.16, "optB88-vdW": 0.07, "BEEF-vdW": 0.26}, {"member": "R = biphenyl-4-yl", "rev-vdW-DF2": -0.65, "r²SCAN+rVV10": -0.53, "optB88-vdW": -0.61, "BEEF-vdW": -0.44}], "agreement": {"margin": 0.3, "all methods": {"on_each_member's_sign": {"agree": 6, "disagree": 0, "too_close_to_tell": 1}, "on_each_pair's_order": {"agree": 17, "disagree": 0, "too_close_to_tell": 4}}, "r²SCAN+rVV10 against rev-vdW-DF2": {"on_each_member's_sign": {"agree": 6, "disagree": 0, "too_close_to_tell": 1}, "on_each_pair's_order": {"agree": 17, "disagree": 0, "too_close_to_tell": 4}, "mean_difference": 0.12, "mean_absolute_difference_as_percent_of_the_mean_size": 16.1, "mean_absolute_difference_in_changes_between_members_as_percent_of_their_mean_size": 2.1}, "optB88-vdW against rev-vdW-DF2": {"on_each_member's_sign": {"agree": 6, "disagree": 0, "too_close_to_tell": 1}, "on_each_pair's_order": {"agree": 17, "disagree": 0, "too_close_to_tell": 4}, "mean_difference": 0.0557, "mean_absolute_difference_as_percent_of_the_mean_size": 7.5, "mean_absolute_difference_in_changes_between_members_as_percent_of_their_mean_size": 1.8}, "BEEF-vdW against rev-vdW-DF2": {"on_each_member's_sign": {"agree": 6, "disagree": 0, "too_close_to_tell": 1}, "on_each_pair's_order": {"agree": 17, "disagree": 0, "too_close_to_tell": 4}, "mean_difference": 0.237, "mean_absolute_difference_as_percent_of_the_mean_size": 31.8, "mean_absolute_difference_in_changes_between_members_as_percent_of_their_mean_size": 2.3}}}]}